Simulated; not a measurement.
{"property": "nucleation of a metal on a surface: a small cluster, flat against heaped", "metal": "Mg", "atoms": 4, "substrate": "Si(111), with one CH₃ on each top Si atom", "series": ["Mg clusters on Si(111), with one CH₃ on each top Si atom, by the number of atoms", "Clusters of 4 atoms on Si(111), with one CH₃ on each top Si atom, by the metal", "Clusters of 4 Mg atoms, by the substrate"], "slab": "The slab was cut from the bulk crystal, with 3 bilayers and an H-capped back. The lowest bilayer and its H are held. Its cell has 99 atoms. A cluster on top may be only metastable, and bindings can't be compared between metals here.", "method": "Plane-wave PAW DFT, with a dipole correction, a 2×2 k-mesh and 0.03 eV of Gaussian smearing, from which the energies are extrapolated to none. r²SCAN+rVV10 (cutoff 510 eV) chose the structures. PBEsol (510 eV) and rev-vdW-DF2 (510 eV) relaxed those again wherever they give a value, with no wider search. All are on r²SCAN+rVV10's lattice. HSE06+D3(BJ) (510 eV) gives single points on r²SCAN+rVV10's structures. In the DFT code each final energy had a search for lower electronic states with collinear spins, which doesn't try every magnetic order. There is no spin–orbit, zero-point or thermal term, and no vibrations were calculated. The free atom is in each method's lowest state, which needn't be the real atom's.", "search": "The learned potentials PET-MAD-S v1.6.0 and PET-OMat-S v1.0.0 (with D3) and a third one relaxed 450 random, grown and altered starts, and any that split or came within 4.3 Å of its periodic image was dropped. r²SCAN+rVV10 at 450 eV on a 1×1 k-mesh shifted off Γ began to relax 20 of their low structures, and went on with 8, of which 4 had the full settings. A potential also chose some of the relaxations' steps, but every structure here ends on DFT's own forces (at most 0.06 eV/Å, or 0.08 in the other relaxed methods).", "definitions": "A cluster is heaped if an atom sits on top of others, or stands over 1.2 Å above one and clearly further from the slab, so an upright one counts. Any other is called flat, and can be tilted, puckered or even three-dimensional. Either may be a saddle. One under which a bond of the slab has parted counts apart, as reacted. Reactions, alloying and defects weren't searched for. But for their difference, the energies are of the lower of flat and heaped, and a positive binding is a gain.", "known_errors": "This method missed our own marks against measurements. In r²SCAN+rVV10, dimers' binding on metals had a median error of 47% (0.09 eV; always guessing the measured median gives 34%), too strong in 6 of 14, with the right sign in 10 of 11 changes over 0.1 eV. Lone atoms' binding, nearly all on metals, had a median error of 26% (0.53 eV; always guessing the measured median gives 15%), too strong in 21 of 26, with the right sign in 48 of 62 changes over 0.1 eV. Whether the flat cluster of six is the lower gave the observed wetting in 50 of 59 pairs, and wrongly said 'wets' in 9 and 'does not wet' in 0, while guessing that metals alone are wetted gets 50. No nitride, silica or passivated face was among these. A search of twice the effort from another seed, on 25 random pairs of this sort, ended over 0.1 eV lower for 8 of 129 structures and as much higher for 1 (by at most 1.2 eV, or 11% of that one's binding against free atoms). It found 6 forms that the first hadn't, and missed 3. With a denser mesh (and a metal one layer thicker) or a wider sheet, the binding per atom of 12 clusters of four against free atoms moved by at most 0.09 eV (2%). Heaped less flat moved by at most 0.11 eV (10% of its mean size), but for one case whose new search missed the lowest heap, by 2.0 eV.", "doubts": ["Some of these results are doubtful; see the notes after them."], "energies_eV": {"heaped less flat, for the whole cluster (positive if flat is lower)": {"r²SCAN+rVV10": -0.63, "PBEsol": -0.63, "rev-vdW-DF2": -0.37, "HSE06+D3(BJ)": -0.3}, "binding per atom, against lone adatoms": {"r²SCAN+rVV10": 0.41, "PBEsol": 0.43, "rev-vdW-DF2": 0.23, "HSE06+D3(BJ)": 0.26}, "binding of the last atom, against a lone adatom": {"r²SCAN+rVV10": 0.96, "PBEsol": 1.0, "rev-vdW-DF2": 0.56}, "energy per atom over the bulk metal": {"r²SCAN+rVV10": 1.3, "PBEsol": 1.23, "rev-vdW-DF2": 1.02}, "binding per atom, against free atoms": {"r²SCAN+rVV10": 0.52, "PBEsol": 0.49, "rev-vdW-DF2": 0.35, "HSE06+D3(BJ)": 0.48}, "binding against two clusters, of 2 and 2 atoms": {"r²SCAN+rVV10": 1.33, "PBEsol": 1.37, "rev-vdW-DF2": 0.77, "HSE06+D3(BJ)": 0.7}}, "agreement_on_the_sign": {"heaped less flat, for the whole cluster (positive if flat is lower)": "all 4 methods agree", "binding per atom, against lone adatoms": "all 4 methods agree"}, "structures_in_r²SCAN+rVV10": {"surface_cell_ang": [[11.53, 0.0], [-5.77, 9.99]], "flat": {"shape": "planar", "raised_atoms": 0, "distances_between_neighbours_ang": [3.09, 3.37, 3.37, 3.37, 3.38], "each_atom's_nearest_in_the_slab_ang": ["H 3.16, H 3.45, H 3.50", "H 3.29", "H 3.25", "H 3.40"], "heights_over_the_clean_slab's_highest_atom_but_H_ang": [3.42, 3.66, 3.39, 3.65], "largest_move_of_a_slab_atom_but_H_ang": 0.01, "bader_charge_e": 0.15, "atoms'_Hirshfeld_moments_muB": [0.0, 0.0, 0.0, 0.0], "moment_of_the_cell_muB": 0.0, "highest_filled_and_lowest_empty_level_on_the_mesh_from_the_vacuum_eV": [-3.64, -2.96], "binding_within_the_cluster_lifted_off_and_frozen_eV": 0.94, "binding_of_that_frozen_cluster_to_the_slab_eV": 0.52, "distance_to_its_periodic_image_ang": 5.6, "atoms_from_its_middle_ang": ["Mg 1.34 0.78 -0.11", "Mg 1.50 -2.58 0.13", "Mg -1.33 -0.77 -0.14", "Mg -1.51 2.58 0.12"], "nearest_slab_atoms_ang": ["H 1.82 1.41 -3.17", "H -2.53 -0.83 -3.16", "H 1.53 -2.61 -3.16", "H -0.59 2.48 -3.15", "H -0.09 -1.90 -3.15", "H 1.34 -0.86 -3.15", "H -0.39 0.72 -3.15", "H -2.01 1.43 -3.15", "H -2.29 -2.58 -3.15"]}, "heaped": {"shape": "three-dimensional", "raised_atoms": 1, "distances_between_neighbours_ang": [3.04, 3.04, 3.04, 3.05, 3.05, 3.05], "each_atom's_nearest_in_the_slab_ang": ["H 3.53", "H 3.53", "H 5.87", "H 3.54"], "heights_over_the_clean_slab's_highest_atom_but_H_ang": [3.7, 3.66, 6.21, 3.81], "largest_move_of_a_slab_atom_but_H_ang": 0.03, "bader_charge_e": 0.1, "atoms'_Hirshfeld_moments_muB": [0.0, 0.0, 0.0, 0.0], "moment_of_the_cell_muB": 0.0, "highest_filled_and_lowest_empty_level_on_the_mesh_from_the_vacuum_eV": [-4.07, -2.84], "binding_within_the_cluster_lifted_off_and_frozen_eV": 1.77, "binding_of_that_frozen_cluster_to_the_slab_eV": 0.32, "distance_to_its_periodic_image_ang": 8.5, "atoms_from_its_middle_ang": ["Mg 1.61 0.67 -0.64", "Mg -0.28 -1.71 -0.69", "Mg 0.05 -0.07 1.87", "Mg -1.39 1.11 -0.54"], "nearest_slab_atoms_ang": ["H 2.76 0.34 -3.96", "H -1.58 -1.93 -3.96", "H -1.07 0.33 -3.98", "H 0.33 1.39 -3.97", "H 0.55 -0.35 -3.97", "H 0.84 -2.99 -3.96", "H -1.38 2.96 -3.95", "H -1.37 -3.68 -3.95", "H -3.49 1.40 -3.95"]}}, "states_in_HSE06+D3(BJ)": {"flat": {"moment_of_the_cell_muB": 0.0, "highest_filled_and_lowest_empty_level_on_the_mesh_from_the_vacuum_eV": [-3.81, -2.8]}, "heaped": {"moment_of_the_cell_muB": 0.0, "highest_filled_and_lowest_empty_level_on_the_mesh_from_the_vacuum_eV": [-4.35, -2.68]}, "clean slab": {"band_edges_from_the_vacuum_on_a_3x3_mesh_through_Gamma_eV": [-4.23, -2.56]}, "D3's_part_of_heaped_less_flat_which_can_jump_with_coordination_eV": 0.32}, "lone_adatom": {"binding_against_the_free_atom_eV": {"r²SCAN+rVV10": 0.11, "PBEsol": 0.05, "rev-vdW-DF2": 0.12, "HSE06+D3(BJ)": 0.22}, "in_r²SCAN+rVV10": {"each_atom's_nearest_in_the_slab_ang": ["H 3.52"], "heights_over_the_clean_slab's_highest_atom_but_H_ang": [3.57], "largest_move_of_a_slab_atom_but_H_ang": 0.01, "bader_charge_e": 0.05, "atoms'_Hirshfeld_moments_muB": [0.0], "moment_of_the_cell_muB": 0.0, "highest_filled_and_lowest_empty_level_on_the_mesh_from_the_vacuum_eV": [-4.03, -2.8]}}, "free_atom's_unpaired_electrons": {"r²SCAN+rVV10": 0.0, "PBEsol": 0.0, "rev-vdW-DF2": 0.0, "HSE06+D3(BJ)": 0.0}, "bulk_metal_cohesive_energy_eV": {"r²SCAN+rVV10": 1.82, "PBEsol": 1.72, "rev-vdW-DF2": 1.37}, "clean_slab_in_r²SCAN+rVV10": {"band_edges_from_the_vacuum_on_a_3x3_mesh_through_Gamma_eV": [-3.96, -2.72]}, "other_runs": "Those of the lone adatom, the clean slab and the other references are in this pair's record of two atoms, and each smaller cluster's in its own.", "notes_on_the_results": {"doubts": ["The program questioned the state or energy of the flat cluster in HSE06+D3(BJ) (dispersion_reference_change)."]}, "run_times": ["relaxations with a learned potential, and not DFT, 5 runs (103 atoms): 1 to 14 s each on one shared H100.", "search for a cluster's structures on the learned potential PET-MAD-S v1.6.0 (103 atoms): 298 s on 8 vCPUs (AMD EPYC).", "search for a cluster's structures on the learned potential PET-OMat-S v1.0.0 (103 atoms): 911 s on 8 vCPUs (AMD EPYC).", "r²SCAN+rVV10 points of a first look at a cluster, in the DFT code, 3 runs (103 atoms): 10 to 15 s each on one H100.", "r²SCAN+rVV10 points of a first look at a cluster (first steps chosen on PET-MAD-S v1.6.0, corrected to them), in the DFT code, 9 runs (103 atoms): 18 to 34 s each on one H100.", "r²SCAN+rVV10 points of a first look at a cluster (first steps chosen on PET-OMat-S v1.0.0, corrected to them), in the DFT code, 8 runs (103 atoms): 17 to 35 s each on one H100.", "r²SCAN+rVV10 points that relax a cluster (first steps chosen on PET-OMat-S v1.0.0, corrected to them), in the DFT code (103 atoms): 20 s on one H100.", "r²SCAN+rVV10 points that relax a cluster (first steps chosen on PET-MAD-S v1.6.0, corrected to them), in the DFT code (103 atoms): 15 s on one H100.", "r²SCAN+rVV10 points that relax a cluster, with the search for lower states (first steps chosen on PET-MAD-S v1.6.0, corrected to them), in the DFT code, 2 runs (103 atoms): 25 to 27 s each on one H100.", "r²SCAN+rVV10 points that relax a cluster, with the search for lower states, in the DFT code, 2 runs (103 atoms): 18 to 19 s each on one H100.", "PBEsol points that relax a cluster, with the search for lower states, in the DFT code (103 atoms): 14 s on one H100.", "rev-vdW-DF2 points that relax a cluster, with the search for lower states, in the DFT code (103 atoms): 17 s on one H100.", "HSE06+D3(BJ) single point of a cluster on its slab, with the search for lower states, in the DFT code, 2 runs (103 atoms): 30 to 56 s each on one H100.", "r²SCAN+rVV10 single points of a cluster lifted off its slab, with the search for lower states, in the DFT code, 2 runs (4 atoms): 10 s each on one H100.", "PBEsol points that relax a cluster, with the search for lower states (first steps chosen on PET-MAD-S v1.6.0, corrected to them), in the DFT code (103 atoms): 20 s on one H100.", "rev-vdW-DF2 points that relax a cluster, with the search for lower states (first steps chosen on PET-MAD-S v1.6.0, corrected to them), in the DFT code (103 atoms): 22 s on one H100."]}